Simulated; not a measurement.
{"series": "Wet etching by H₃O⁺ (hydrolysis), with 3 further water molecules: Si(OH)–OSiH₃, with OSiH₃ or NHSiH₃ on the centre", "what_changes": "the number of NHSiH₃ groups on the centre", "about": "These values are gathered from the members' own records, and the series may have further members that aren't given here. A pair of members is compared in the methods that have both. The methods disagree on it if two put it in opposite orders, each by more than any stated margin, and it's otherwise too close to tell if one is within that margin. Signs are counted likewise. A percentage is null where the mean size is within the margin. Agreement between methods doesn't show that they're right.", "quantities": [{"quantity": "the free-energy barrier at 25 °C, in kJ/mol, as the largest rise from the separate reactants, their complex or an intermediate", "methods_and_checks": ["Each cluster is a free molecule, whose name gives the bond that breaks after a dash, or as atoms 1 and 2 of its SMILES, and one step's rate isn't a film's etch rate. The functionals' values are def2-TZVPD single points by PySCF 2.15.1, in SMD water unless another continuum is named, on B3LYP-D4's structures, which a learned potential proposed, and with B3LYP-D4's vibrations. Any CCSD(T) is Psi4 1.11's DLPNO, with MP2's correction to the basis limit and ωB97M-V's solvation. The separate reactants are the cluster alone, and the etchant with its waters, each at 1 mol/L but for water, which is pure. Every method's barrier is along the path whose top is the lowest found by ωB97M-V, though it may start from a minimum beside that path, and every method's highest free energy is on that same path, which needn't be the lowest by the other methods. These calculations missed their check against measurements. ωB97M-V's barriers are 13 kJ/mol (17%) off on average for molecules in water, and order 49 of 53 clearly different pairs rightly, but its differences are about as far off as the measured ones are large. Against films' etch rates it's 27 kJ/mol (30%) off for Si, Ge and their compounds, and 44 (54%) too low for metals' oxides. It orders only 24 of 35 clear pairs of films rightly, and wrongly makes nitride faster than silica in dilute HF, and Ge slower than Si in H₂O₂.", {"for": ["Si(OSiH₃)₂(OH)–OSiH₃"], "about": "H₃O⁺ has to stay beside the bond, and one of its own few waters attacks, so its barrier is probably higher than in a bath. "}, "Water's own path also runs in such a bath, so a barrier above water's doesn't mean that this etchant slows the step."], "members": [{"member": "Si(OSiH₃)₂(OH)–OSiH₃", "note": "Associative. Its record lists a doubt.", "PBE0-D3(BJ)": 90.5, "r²SCAN-D4": 85.0, "LC-ωPBE-D3(BJ)": 90.6, "CCSD(T)": 97.1, "ωB97M-V in C-PCM": 95.2}, {"member": "Si(NHSiH₃)(OSiH₃)(OH)–OSiH₃", "note": "Associative.", "ωB97M-V": 55.3, "PBE0-D3(BJ)": 62.3, "r²SCAN-D4": 59.8, "LC-ωPBE-D3(BJ)": 60.8, "ωB97M-V in C-PCM": 51.9}, {"member": "Si(NHSiH₃)₂(OH)–OSiH₃", "note": "Associative.", "ωB97M-V": 60.5, "PBE0-D3(BJ)": 65.8, "r²SCAN-D4": 58.6, "LC-ωPBE-D3(BJ)": 59.6, "ωB97M-V in C-PCM": 64.9}]}, {"quantity": "the path's highest free energy above the separate reactants at 25 °C, in kJ/mol", "methods_and_checks": ["Each cluster is a free molecule, whose name gives the bond that breaks after a dash, or as atoms 1 and 2 of its SMILES, and one step's rate isn't a film's etch rate. The functionals' values are def2-TZVPD single points by PySCF 2.15.1, in SMD water unless another continuum is named, on B3LYP-D4's structures, which a learned potential proposed, and with B3LYP-D4's vibrations. Any CCSD(T) is Psi4 1.11's DLPNO, with MP2's correction to the basis limit and ωB97M-V's solvation. The separate reactants are the cluster alone, and the etchant with its waters, each at 1 mol/L but for water, which is pure. Every method's barrier is along the path whose top is the lowest found by ωB97M-V, though it may start from a minimum beside that path, and every method's highest free energy is on that same path, which needn't be the lowest by the other methods. These calculations missed their check against measurements. ωB97M-V's barriers are 13 kJ/mol (17%) off on average for molecules in water, and order 49 of 53 clearly different pairs rightly, but its differences are about as far off as the measured ones are large. Against films' etch rates it's 27 kJ/mol (30%) off for Si, Ge and their compounds, and 44 (54%) too low for metals' oxides. It orders only 24 of 35 clear pairs of films rightly, and wrongly makes nitride faster than silica in dilute HF, and Ge slower than Si in H₂O₂.", {"for": ["Si(OSiH₃)₂(OH)–OSiH₃"], "about": "H₃O⁺ has to stay beside the bond, and one of its own few waters attacks, so its barrier is probably higher than in a bath. "}, "Water's own path also runs in such a bath, so a barrier above water's doesn't mean that this etchant slows the step."], "members": [{"member": "Si(OSiH₃)₂(OH)–OSiH₃", "PBE0-D3(BJ)": 90.5, "r²SCAN-D4": 85.0, "LC-ωPBE-D3(BJ)": 90.6, "CCSD(T)": 97.1, "ωB97M-V in C-PCM": 95.2}, {"member": "Si(NHSiH₃)(OSiH₃)(OH)–OSiH₃", "ωB97M-V": 55.3, "PBE0-D3(BJ)": 62.3, "r²SCAN-D4": 59.8, "LC-ωPBE-D3(BJ)": 60.8, "ωB97M-V in C-PCM": 51.9}, {"member": "Si(NHSiH₃)₂(OH)–OSiH₃", "ωB97M-V": 60.5, "PBE0-D3(BJ)": 65.8, "r²SCAN-D4": 58.6, "LC-ωPBE-D3(BJ)": 59.6, "ωB97M-V in C-PCM": 64.9}]}]}